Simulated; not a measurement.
{"reaction": "MoO2Br2 + HCl → MoO(OH)Br2Cl", "what": "Addition in the gas: the H–Cl bond of HCl adds across Mo=O, with Cl going to Mo.", "about": "One reaction of two uncharged molecules in the gas. The first is a precursor for atomic layer or chemical vapour deposition, a fragment of one or the product of its earlier exchanges, and the other a co-reactant, etchant, by-product or radical that it may meet. Such reactions run where doses overlap, and are only analogues of those on a surface. The reaction was listed by rule, so the same pair may react faster in another way, and its molecules may never have been made. Each is taken as a monomer, though some, such as BH3 and many of Al's, dimerise. Formulas show which atoms are joined, and no multiple bonds.", "method": {"program": "PySCF 2.15.1, in Gaussian basis sets with density fitting. Elements beyond Kr have scalar-relativistic core potentials, and lighter ones no relativity.", "search": "The learned potential OrbMol-v2 searched each molecule's shapes, conformers and spins. It sought the path from random guesses with the bonds half made, and by drawing the free molecules together, and followed each saddle down on both sides. Isomers of one complex are taken to interconvert freely.", "structures": "The lowest few forms of each molecule and the lowest path's saddles were relaxed in ωB97X-D3(BJ), in def2-TZVP with def2-SVP on C and H. So were that path's intermediates, and the reactants' complex and the deepest one where the potential binds them by over 34 kJ/mol, in one whole spin. That functional also gave the harmonic vibrations (by finite differences), the dipoles, the Mayer bond orders and the Hirshfeld charges, whose free atoms are spherical, spin-restricted Hartree–Fock ones.", "energies": "Single points on those structures in def2-TZVPD, with no counterpoise correction. ωB97M-V is the main method, and each molecule has the spin that is lowest in it. Open shells are unrestricted, and so is a singlet saddle, pair's complex or molecule with a partly filled d shell, where ωB97X-D3(BJ) finds that lower. Those states were tested for stability only in that functional, from which the others start. The d⁰ molecules of Cr, Ru and Os were tested too, unless a doubt says otherwise, but are taken as open shells only where all four functionals prefer that by 8 kJ/mol or more, since exact exchange favours it. Other singlet molecules are restricted and untested. r²SCAN has no exact exchange, and usually puts barriers too low. Spin–orbit coupling is left out, but for the levels of free O, OH and halogen atoms, which are from separate first-order PBE0 runs in our DFT code.", "CCSD(T)": "On restricted Hartree–Fock orbitals with a frozen core, in def2-TZVPP, plus MP2's change on going to def2-QZVPP. It isn't extrapolated to a complete basis. Transition metals' outer s and p shells, and the d shells of Ga to Br and In to I, are correlated in these valence bases with no counterpoise correction, which overbinds their saddles and complexes (by up to 26 kJ/mol, or 39%, in a few tests in MP2).", "thermal_terms": "Ideal gases at 1 bar, of rigid rotors with unscaled harmonic vibrations, each in one conformer. The entropy of modes under about 100 cm⁻¹ is damped by Grimme's formula. All the methods share these terms.", "rates": "Transition-state theory from the free reactants over each saddle, with Eckart's tunnelling. That is in series with their meeting, as hard spheres 5 Å across, and with the products' parting, by detailed balance with such a meeting (or for a single product, with its falling apart at kT/h). They're forward rates, in the limit of high pressure, with any complex in a steady state. An error of 10 kJ/mol changes one eightfold at 300 °C. The shared entropies' error can be tenfold too, and isn't in the spread."}, "known_errors": ["Against measurements on small molecules, ωB97M-V missed three of our five marks. Its reaction enthalpies are off by 7 kJ/mol on average (8%) in 27 cases with no transition metal, which passed, and by 20 (24%) in 14 with one, which missed. Its 16 rates of abstraction are off threefold on average, which passed. Its 12 other rates are off twentyfold, and their changes between like cases by 106%, which missed. The worst are its only two of transition metals: Ti(NMe2)4 with NH3 is ten million times too slow, for no known reason, and Fe(CO)4 with H2, which changes spin, 20,000 times too fast. Its 20 activation energies are off by 7 kJ/mol (42%), which missed. In that order CCSD(T), which lacks that Ti case, is off by 6%, 16%, elevenfold, eightfold and 21%. Four more cases have no calculated rate. Nearly all the rates are of silanes and germanes, and none is of Mo, W, Ru, Rh or Ir, nor of an exchange between centres, a silylation, an addition to an oxo or a transfer of O.", "In 47 random cases with a rate, most of them small, a separate search from other random starts gave one over ten times higher in 1 (2%), by 300,000 times, and over ten times lower in 2.", "DFT refines only the potential's lowest saddle for a stage, unless that fails. "], "molecules": {"MoO2Br2": {"spin": "singlet", "charges_e": ["Mo +0.83"], "dipole_D": 1.25, "symmetry_number": 2}, "HCl": {"spin": "singlet", "reacting_bonds": ["H–Cl 1.28 Å, order 0.99"], "dipole_D": 1.26, "symmetry_number": 1}, "MoO(OH)Br2Cl": {"spin": "singlet", "reacting_bonds": ["Mo–Cl 2.26 Å, order 1.06", "H–O 0.97 Å, order 0.93"], "charges_e": ["Mo +0.82"], "dipole_D": 1.99, "symmetry_number": 1}}, "the_parted_bond_in_the_product": "H–Cl 3.64 Å, order 0.00", "reaction_enthalpy_at_298_K_kJ_mol": {"ωB97M-V": 11.5, "PW6B95-D3(BJ)": 4.7, "PBE0-D3(BJ)": 1.8, "r²SCAN-D4": 0.2, "CCSD(T)": 24.9, "range": "24.7 kJ/mol, 287% of their mean size", "signs": "too near zero to tell"}, "of_which_zero_point_kJ_mol": 12.5, "reaction_entropy_at_298_K_J_mol_K": -133.1, "ωB97M-V_reaction_free_energy_at_1_bar_kJ_mol": {"100 °C": 61.4, "200 °C": 74.9, "300 °C": 88.3, "400 °C": 101.6}, "paths": [{"whole_spin": "singlet", "tries": 192, "path": "The lowest found. A lower one may exist.", "stages": [{"saddle_between": "the reactants' complex and the product, by descents in DFT", "imaginary_mode_cm-1": "915i", "enthalpy_over_the_free_reactants_at_298_K_kJ_mol": {"ωB97M-V": 64.2, "PW6B95-D3(BJ)": 57.9, "PBE0-D3(BJ)": 49.9, "r²SCAN-D4": 44.1, "CCSD(T)": 68.3, "range": "24.2 kJ/mol, 43% of their mean size", "signs": "agree"}, "of_which_zero_point_kJ_mol": 0.6, "entropy_at_298_K_J_mol_K": -146.2, "parting": ["H–Cl 1.62 Å, order 0.42"], "forming": ["Mo–Cl 2.74 Å, order 0.54", "H–O 1.17 Å, order 0.50"], "charge_on_the_first_reactants_atoms_e": 0.17, "structure_Å": "Mo 0.00 0.00 0.00; Br -1.88 1.03 1.01; Br -0.41 -2.06 -1.09; O 1.20 1.06 -0.73; O 0.79 -0.53 1.34; Cl -0.95 1.12 -2.32; H 0.51 1.34 -1.62"}]}], "rates": {"°C": [100, 200, 300, 400], "log10_rate_constant_cm3_per_molecule_and_s": {"ωB97M-V": [-22.8, -20.9, -19.6, -18.6], "PW6B95-D3(BJ)": [-21.9, -20.2, -19.0, -18.1], "PBE0-D3(BJ)": [-20.8, -19.3, -18.3, -17.5], "r²SCAN-D4": [-20.0, -18.6, -17.7, -17.0], "CCSD(T)": [-23.4, -21.3, -19.9, -18.9], "range": [3.4, 2.7, 2.2, 1.9]}, "ωB97M-V_log10_chance_per_collision": [-13.4, -11.5, -10.2, -9.3], "ωB97M-V_limited_at_300_°C_by": "a saddle", "ωB97M-V_tunnelling_factor_at_the_highest_saddle": [1.8, 1.4, 1.3, 1.2]}, "doubts": ["A single product has to lose its energy in collisions, so at a reactor's low pressure the rate can be far lower, or the product may fall apart in another way.", "Some of these results are doubtful; see the notes after them."], "notes_on_the_results": {"doubts": ["On the potential the singlet saddle's descent towards the products stops in a strained form, about 34 kJ/mol over them. The way between the two wasn't sought, so the barrier may be higher."]}, "run_times": ["search over shapes, conformers and spins, with the learned potential OrbMol-v2, 3 runs (2 to 7 atoms): 10 to 40 s each on 4 vCPUs (AMD EPYC).", "ωB97X-D3(BJ) relaxations and vibrations, and single points in four functionals, in PySCF, 2 runs (5 to 7 atoms): 280 to 1,700 s each on 8 vCPUs (AMD EPYC).", "ωB97X-D3(BJ) relaxations and vibrations, and single points in four functionals, in PySCF (2 atoms): 8 s on 4 vCPUs (AMD EPYC).", "search for a reaction's path, with the learned potential OrbMol-v2, 2 runs (7 atoms): 102 to 133 s each on 16 vCPUs (AMD EPYC, Intel Xeon).", "ωB97X-D3(BJ) saddle search and vibrations, and single points in four functionals, in PySCF (7 atoms): 1,430 s on 8 vCPUs (AMD EPYC).", "CCSD(T) in a triple-zeta basis, and MP2 in that and a quadruple-zeta one, in PySCF, 2 runs (7 atoms): 857 to 1,480 s each on 16 vCPUs (AMD EPYC).", "CCSD(T) in a triple-zeta basis, and MP2 in that and a quadruple-zeta one, in PySCF (5 atoms): 796 s on 8 vCPUs (AMD EPYC).", "CCSD(T) in a triple-zeta basis, and MP2 in that and a quadruple-zeta one, in PySCF (2 atoms): 4 s on 4 vCPUs (AMD EPYC)."]}